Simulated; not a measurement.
{"formula": "Sr4Zn3In", "space_group": "I4/mmm", "property": "plasma frequency and Fermi velocity", "method": {"name": "r²SCAN", "program": "The DFT code and BoltzTraP2 26.3.1", "known_error": "In our tests on 28 metals, its plasma frequencies missed the measured ones by 13% in the median and were mostly too high, most of all in the magnets Fe and FeSn, at 1.7 and 2.6 times the measured."}, "notes": ["BoltzTraP2 interpolated the bands from 556 irreducible k-points. The sums over the Fermi surface are at 300 K, without spin–orbit coupling. The plasma frequency is Drude's, unscreened. All electrons are taken to have one mean free path λ, which isn't calculated. Correlations that make electrons heavier are left out."], "values": {"plasma_frequency_eV": 3.84, "rms_fermi_velocity_1e5_m_per_s": 5.59, "resistivity_times_mean_free_path_1e-16_ohm_m2": 20.1, "lowest_plasma_frequency_eV": 3.83, "highest_plasma_frequency_eV": 3.84, "resistivity_times_mean_free_path_along_best_axis_1e-16_ohm_m2": 19.5, "resistivity_times_mean_free_path_along_worst_axis_1e-16_ohm_m2": 21.6}, "structure": {"cell": {"a": 5.579, "c": 15.684}, "sites": [["Sr", "8g", 0, 0.5, 0.1275], ["Zn", "2a", 0, 0, 0], ["Zn", "4e", 0, 0, 0.2514], ["In", "2b", 0, 0, 0.5]], "relaxed_in": "r²SCAN", "starting_structure": "a guess, made by putting other elements into a known structure and scaling its cell"}, "ground_state": {"method": "r²SCAN", "program": "dft", "energy_above_hull_meV_per_atom": 50, "magnetic_order": "none"}, "notes_on_the_results": {"notes": ["The plasma frequency is 3.83 eV in the ab plane and 3.84 along c, with a root mean square of 3.84. On their own k-mesh, these sums have 0.55 states per eV and atom at the Fermi level.", "The resistivity times λ is 19.5 × 10⁻¹⁶ Ω m² in the ab plane and 21.6 along c, with a harmonic mean of 20.1."]}, "run_times": {"this_property": ["r²SCAN single point with band energies, 2 runs (8 atoms, 200 k-points): 16 s (bands at 38 k-points) and 35 s (bands at 89 k-points) on 4 vCPUs (Intel Xeon).", "r²SCAN single point with band energies, 5 runs (8 atoms, 200 k-points): from 8 s (bands at 556 k-points) to 25 s (bands at 320 k-points) on 16 vCPUs, summing to 77 s.", "BoltzTraP2, band interpolation and Boltzmann transport, 4 runs (8 atoms, 6 bands): from 5 s (38 irreducible k-points) to 7 s (556 irreducible k-points) on 4 vCPUs (Intel Xeon), summing to 26 s.", "Together these used 26 vCPU-minutes."]}}